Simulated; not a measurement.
{"subject": "Segregation of Si to the Σ9 (114)[1-10] symmetric tilt boundary of Mo (bcc)", "series": ["Guests at the Σ9 (114)[1-10] symmetric tilt boundary of Mo (bcc), in which the guest changes", "Si at the grain boundaries of Mo (bcc), in which the boundary changes", "Si at the Σ9 (114)[1-10] symmetric tilt boundary of bcc metals, in which the host changes"], "method": "Plane-wave PAW r²SCAN, at a cutoff of 450 eV, with no spin–orbit coupling, zero-point energy or entropy. The periodic cell has 144 sites and one guest for every 0.84 nm² of the boundary, 8.9 Å from its images. Its size is fixed, and its second boundary, whose atoms are held, is 13.6 Å away. The learned potential PET-MAD proposed forms at the boundary from 68 starts. r²SCAN relaxed 8 of those forms, mostly the likeliest to be lowest. The perfect crystal, in a cell of 128 sites, was searched likewise. The starts had the guest both on sites and in holes, and an atom that it replaces goes to the perfect crystal. A guest beside a vacancy wasn't tried, and a large one may lie lower there. Relaxations ran to 0.015 eV/Å, looser than the program's default, on 5 k-points with a Gaussian smearing of 0.25 eV. Each energy is a single point on 24 k-points, at a smearing of 0.15 eV, with a search for lower electronic states, extrapolated to no smearing. In those the program solves a few k-points and interpolates to the rest, which isn't its default, and the search's trials take a coarser mesh. The other cells' meshes are about as dense. The other methods are such single points on r²SCAN's lowest structures, scaled to their own volume of Mo: PBEsol (300 eV, lengths × 0.9932) and RPBE (300 eV, lengths × 1.008). Neighbours are an element's atoms up to 1.25 times as far as its nearest. A segregation energy is a form's energy less that of the guest's lowest form in the perfect crystal, so a negative one means that the boundary binds it. Whether the guest would dissolve or precipitate isn't tested.", "known_errors": "In our tests on 14 cases in metals, twice the area moved the lowest segregation energy by 0.04 eV on average (6% of the mean size, and at most 0.20 eV), and the change in the work of separation by 0.05 eV on average (5% of the mean size, and at most 0.39 eV). Harder searches on other potentials found a form over 0.05 eV lower, in the bulk or at the boundary, in none of 40 random cases, and on the faces in 1 of 40.", "lab_check": "This sort missed its lab check, of segregation energies in metals. Differences between guests' enthalpies in one metal were off by 0.43 eV, or 139% of their measured size. The median of three of our higher-energy boundaries stood for a polycrystal. Ours is the lowest site's energy at 0 K, while a measurement is made hot, and averages over many sites.", "clean_boundary": {"method": "r²SCAN", "crystal": "bcc", "sigma": 9, "disorientation_deg": 38.94, "energy_J_m2": 2.092, "excess_volume_A": 0.28, "work_of_separation_J_m2": 4.62, "roomiest_hole_radius_A": 2.16, "roomiest_hole_radius_in_the_bulk_A": 1.76, "repeat_in_coincidence_cells": 1, "found_by": "A search of 4,079 trials on interatomic potentials, ranked by the learned PET-MAD, varied the grains' slide, the boundary's number of atoms and its repeat, at the crystal's composition. r²SCAN relaxed the lowest candidates, and this is the lowest of those that ended soundly, or the simplest that ties with it."}, "in_the_perfect_crystal": [{"form": "in place of Mo", "r²SCAN": {"site_without_the_guest": {"neighbours": "14 Mo at a mean 2.91 Å", "Voronoi_volume_A3": 15.6}, "guest_to_neighbours_A": {"Mo": [2.74, 2.74, 2.74, 2.74, 2.74, 2.74, 2.74, 2.74, 3.11, 3.11, 3.11, 3.11, 3.11, 3.11]}, "guest_Voronoi_volume_A3": 15.6, "largest_move_of_the_host_A": 0.04, "guest_Bader_charge_e": -0.56}}], "at_the_boundary": [{"form": "in place of Mo, on the plane (the tightest site)", "such_places_per_nm2": 4.75, "r²SCAN": {"site_without_the_guest": {"neighbours": "11 Mo at a mean 2.78 Å", "Voronoi_volume_A3": 15.1}, "guest_to_neighbours_A": {"Mo": [2.54, 2.56, 2.59, 2.63, 2.63, 2.63, 2.64, 2.87, 2.88, 2.96, 2.96]}, "guest_Voronoi_volume_A3": 14.2, "largest_move_of_the_host_A": 0.16, "guest_Bader_charge_e": -0.72, "segregation_energy_eV": -1.32}}, {"form": "in place of Mo, 1.3 Å from the plane", "such_places_per_nm2": 4.75, "r²SCAN": {"site_without_the_guest": {"neighbours": "11 Mo at a mean 2.84 Å", "Voronoi_volume_A3": 16.3}, "guest_to_neighbours_A": {"Mo": [2.53, 2.61, 2.62, 2.68, 2.68, 2.71, 2.74, 2.89, 2.98, 2.98, 2.99]}, "guest_Voronoi_volume_A3": 15.4, "largest_move_of_the_host_A": 0.17, "guest_Bader_charge_e": -0.65, "segregation_energy_eV": -0.55}}, {"form": "interstitial, on the plane", "such_places_per_nm2": 9.5, "r²SCAN": {"nearest_site_of_the_clean_cell_A": 1.75, "guest_to_neighbours_A": {"Mo": [2.41, 2.43, 2.46, 2.46, 2.47, 2.48, 2.69, 2.81]}, "guest_Voronoi_volume_A3": 13.7, "largest_move_of_the_host_A": 0.77, "guest_Bader_charge_e": -0.56, "segregation_energy_eV": -0.3}}, {"form": "in place of Mo, 1.9 Å from the plane", "such_places_per_nm2": 4.75, "r²SCAN": {"site_without_the_guest": {"neighbours": "9 Mo at a mean 2.82 Å", "Voronoi_volume_A3": 16.7}, "guest_to_neighbours_A": {"Mo": [2.54, 2.61, 2.64, 2.7, 2.71, 2.74, 3.02, 3.03, 3.04, 3.15, 3.17]}, "guest_Voronoi_volume_A3": 16.6, "largest_move_of_the_host_A": 0.1, "guest_Bader_charge_e": -0.57, "segregation_energy_eV": -0.17}}, {"form": "in place of Mo, 3.6 Å from the plane", "such_places_per_nm2": 4.75, "r²SCAN": {"site_without_the_guest": {"neighbours": "13 Mo at a mean 2.89 Å", "Voronoi_volume_A3": 15.7}, "guest_to_neighbours_A": {"Mo": [2.66, 2.7, 2.71, 2.72, 2.72, 2.73, 2.73, 2.75, 3.03, 3.1, 3.1, 3.15, 3.15]}, "guest_Voronoi_volume_A3": 15.6, "largest_move_of_the_host_A": 0.5, "guest_Bader_charge_e": -0.6, "segregation_energy_eV": -0.05}}, {"form": "near a site of Mo, whose atom it has pushed into a hole, 1.2 Å from the plane", "such_places_per_nm2": 4.75, "r²SCAN": {"site_without_the_guest": {"neighbours": "11 Mo at a mean 2.84 Å", "Voronoi_volume_A3": 16.3}, "guest_off_that_site_A": 1.11, "guest_to_neighbours_A": {"Mo": [2.43, 2.46, 2.53, 2.6, 2.6, 2.62, 2.62, 2.86]}, "guest_Voronoi_volume_A3": 14.3, "largest_move_of_the_host_but_for_the_pushed_atom_A": 0.37, "guest_Bader_charge_e": -0.55, "segregation_energy_eV": 0.03}}, {"form": "in place of Mo, 0.5 Å from the plane (the roomiest site)", "such_places_per_nm2": 4.75, "r²SCAN": {"site_without_the_guest": {"neighbours": "12 Mo at a mean 3.05 Å", "Voronoi_volume_A3": 19.3}, "guest_off_that_site_A": 0.79, "guest_to_neighbours_A": {"Mo": [2.71, 2.71, 2.74, 2.75, 2.75, 2.98, 2.98, 3.06, 3.09, 3.18, 3.18]}, "guest_Voronoi_volume_A3": 18.8, "largest_move_of_the_host_A": 0.13, "guest_Bader_charge_e": -0.44, "segregation_energy_eV": 0.36}}], "lowest_form": {"segregation_energy_eV": {"r²SCAN": -1.32, "PBEsol": -1.2, "RPBE": -1.18}, "agreement": "The methods agree on the sign. In r²SCAN, PBEsol and RPBE the boundary binds the guest. They span 0.14 eV, or 11% of the largest."}, "cohesion": {"method": "The cell is parted at the weakest cut that was found for the clean boundary (others may be as weak) by 13 Å of vacuum, with a dipole correction, and relaxed. The change in the work of separation is the guest's energy on the faces less that in its lowest form at the boundary (Rice and Wang's measure), so a positive one strengthens it and a negative one embrittles it. This is ideal brittle parting, with no plasticity, and it matters only as far as the guest gathers there. r²SCAN relaxed 3 of the potential's forms on the faces.", "lab_check": "This sort passed its lab check, of the sign of a guest's effect on cohesion in metals. Most of those measurements are loose, and the size of the change is unchecked.", "with_the_guest_in_its_lowest_form_on_or_just_under_either_face": {"form": "added, 0.6 Å beyond the outermost plane of a face", "r²SCAN": {"guest_to_neighbours_A": {"Mo": [2.54, 2.57, 2.57, 2.59, 2.8, 3.02, 3.03]}, "largest_move_of_the_host_A": 0.13, "guest_Bader_charge_e": -0.59, "change_in_work_function_eV": 0.14, "segregation_energy_eV": -1.79}, "change_in_work_of_separation_eV_per_guest": {"r²SCAN": -0.47, "PBEsol": -0.43, "RPBE": -0.45}, "at_this_coverage": {"r²SCAN": {"J_m2": -0.09, "percent_of_the_clean_work": -1.9}}, "agreement": "The methods agree on the sign. In r²SCAN, PBEsol and RPBE it lowers the work of separation of the boundary. They span 0.04 eV, or 9% of the largest."}, "with_the_guest_left_where_that_cut_finds_it": {"form": "in place of Mo, 0.2 Å beneath the outermost plane of a face", "r²SCAN": {"site_without_the_guest": {"neighbours": "5 Mo at a mean 2.65 Å"}, "guest_to_neighbours_A": {"Mo": [2.51, 2.56, 2.58, 2.58, 2.78]}, "largest_move_of_the_host_A": 0.1, "guest_Bader_charge_e": -0.66, "change_in_work_function_eV": 0.01, "segregation_energy_eV": -1.76}, "change_in_work_of_separation_eV_per_guest": {"r²SCAN": -0.45, "PBEsol": -0.41, "RPBE": -0.43}, "at_this_coverage": {"r²SCAN": {"J_m2": -0.09, "percent_of_the_clean_work": -1.9}}, "agreement": "The methods agree on the sign. In r²SCAN, PBEsol and RPBE it lowers the work of this parting, which isn't the easiest. They span 0.04 eV, or 9% of the largest."}}, "structure": {"about": "The lowest form at the boundary, relaxed in r²SCAN, in Å, from the guest outwards. The boundary is normal to z.", "cell": [[8.912, 0.0, 0.0], [0.0, 9.452, 0.0], [0.0, 0.0, 27.294]], "atoms": "Si 0.00 0.00 0.00; Mo 0.00 -1.61 -1.96; Mo 0.00 -1.67 1.94; Mo 0.00 2.59 0.06; Mo 2.22 0.47 1.34; Mo -2.22 0.47 1.34; Mo -2.21 0.53 -1.33; Mo 2.21 0.53 -1.34; Mo 0.00 0.99 2.69; Mo 0.00 1.05 -2.68; Mo 2.11 -2.07 0.14; Mo -2.12 -2.07 0.13; Mo -2.23 -1.06 -3.43; Mo 2.23 -1.06 -3.43; Mo -2.23 -1.13 3.44; Mo 2.23 -1.13 3.44; Mo 2.23 3.04 1.97; Mo -2.23 3.04 1.97; Mo 2.23 3.10 -1.99; Mo -2.23 3.10 -1.99; Mo 0.00 -4.17 -1.35; Mo -4.46 -0.04 -0.01; Mo 0.00 -4.25 1.37; Mo 0.00 -0.52 -4.94; Mo 0.00 -0.60 4.94; Mo 0.00 3.60 3.44; Mo -2.22 1.53 4.23; Mo 2.22 1.53 4.23; Mo 0.00 3.67 -3.43; Mo -2.22 1.60 -4.22; Mo 2.22 1.60 -4.22; Mo -2.22 -3.65 -2.73; Mo 2.22 -3.65 -2.73; Mo 2.22 -3.72 2.75; Mo -2.22 -3.72 2.75; Mo -4.45 -1.61 -2.02; Mo 4.45 2.59 0.11; Mo 4.46 -1.67 1.99; Mo -2.23 4.68 -0.01; Mo 2.23 4.68 -0.01; Mo 0.00 -3.12 -4.23; Mo 0.00 -3.20 4.25; Mo -4.46 1.01 2.75; Mo -4.45 1.08 -2.74; Mo 0.00 2.02 5.68; Mo 0.00 2.11 -5.68; Mo -4.45 -4.15 -1.36; Mo 4.46 -4.21 1.35; Mo -2.23 -2.61 -5.70; Mo 2.23 -2.61 -5.70; Mo -4.46 -0.51 -4.94; Mo 4.46 -0.59 4.94; Mo 4.46 3.60 3.44; Mo -2.23 -2.70 5.70; Mo 2.23 -2.70 5.70; Mo -4.46 3.68 -3.43; Mo -2.22 0.00 -6.40; Mo 2.23 0.00 -6.40; Mo -2.22 -0.08 6.41; Mo 2.23 -0.08 6.41; Mo -2.23 4.13 4.94; Mo 2.23 4.13 4.94; Mo -2.23 4.21 -4.94; Mo 2.23 4.21 -4.94; Mo -4.45 -3.12 -4.23; Mo -4.46 -3.19 4.24; Mo 0.00 -2.08 -7.20; Mo -4.45 2.03 5.70; Mo 0.00 -2.17 7.21; Mo -4.45 2.11 -5.70; Mo 0.00 4.64 6.42; Mo 0.00 0.53 -7.91; Mo 0.00 0.44 7.92; Mo 0.00 4.72 -6.41; Mo -2.23 2.56 7.22; Mo 2.23 2.56 7.21; Mo -2.23 2.64 -7.20; Mo 2.23 2.64 -7.20; Mo -4.45 -2.08 -7.20; Mo -4.45 -2.16 7.21; Mo -4.45 4.64 6.42; Mo -2.22 -1.56 -8.68; Mo -4.45 0.53 -7.92; Mo 2.23 -1.56 -8.68; Mo -4.45 0.44 7.92; Mo -2.22 -1.66 8.68; Mo 2.23 -1.66 8.68; Mo -4.45 -4.73 -6.41; Mo 0.00 3.06 8.67; Mo -2.23 -4.19 -7.91; Mo 2.23 -4.19 -7.91; Mo 0.00 3.17 -8.68; Mo -2.23 -4.28 7.92; Mo 2.23 -4.28 7.92; Mo -2.23 1.04 -9.38; Mo 2.23 1.04 -9.38; Mo -2.23 0.94 9.40; Mo 2.23 0.94 9.40; Mo 0.00 -3.68 -9.39; Mo 0.00 -3.78 9.40; Mo -4.45 3.07 8.68; Mo 0.00 -1.02 -10.18; Mo 0.00 -1.12 10.19; Mo -4.45 3.17 -8.68; Mo 0.00 1.58 -10.87; Mo 0.00 1.48 10.90; Mo -4.45 -3.68 -9.38; Mo -2.23 3.60 10.19; Mo 2.23 3.60 10.19; Mo -2.22 3.70 -10.18; Mo 2.23 3.70 -10.18; Mo -4.45 -3.78 9.40; Mo -4.45 -1.03 -10.18; Mo -4.45 -1.13 10.19; Mo -2.22 -3.15 -10.87; Mo 2.23 -3.15 -10.87; Mo -2.22 -3.25 10.90; Mo 2.23 -3.25 10.90; Mo -2.23 -0.56 11.61; Mo 2.23 -0.56 11.61; Mo -4.45 1.58 -10.87; Mo -4.45 1.48 10.90; Mo -2.23 -0.46 -11.65; Mo 2.23 -0.46 -11.65; Mo 0.00 4.17 11.61; Mo 0.00 4.26 -11.65; Mo 0.00 -2.62 -12.28; Mo 0.00 -2.73 12.29; Mo -2.23 1.99 12.29; Mo 2.23 1.99 12.29; Mo -2.23 2.11 -12.28; Mo 2.23 2.11 -12.28; Mo -4.45 4.17 11.61; Mo -4.45 4.26 -11.65; Mo -4.45 -2.62 -12.28; Mo -4.45 -2.73 12.29; Mo 0.00 -0.01 -13.44; Mo 0.00 2.61 13.63; Mo -2.23 -2.11 13.63; Mo 2.23 -2.11 13.63; Mo -4.45 -0.01 -13.44; Mo -2.23 4.71 -13.44; Mo 2.23 4.71 -13.44; Mo -4.45 2.61 13.63"}, "run_times": ["relaxations with the learned potential PET-MAD, which propose the guest's sites, 3 runs (128 to 144 atoms): 60 to 200 s each on 16 vCPUs (AMD EPYC, Intel Xeon).", "r²SCAN relaxation, 16 runs (128 to 145 atoms): 150 to 758 s each on 8 vCPUs (AMD EPYC).", "r²SCAN single point, with a search for lower electronic states, in the DFT code (128 atoms): 340 s on 16 vCPUs (AMD EPYC).", "r²SCAN single point, with a search for lower electronic states, in the DFT code, 9 runs (128 to 145 atoms): 38 to 105 s each on one H200.", "PBEsol stresses of the perfect crystal, for its lattice, in the DFT code (1 atoms): 5 s on 16 vCPUs (AMD EPYC).", "PBEsol single point, with a search for lower electronic states, in the DFT code, 2 runs (128 to 144 atoms): 25 to 31 s each on one H200.", "PBEsol single point, with a search for lower electronic states, in the DFT code, 4 runs (128 to 145 atoms): 144 to 649 s each on 16 vCPUs (AMD EPYC).", "RPBE stresses of the perfect crystal, for its lattice, in the DFT code (1 atoms): 4 s on 16 vCPUs (AMD EPYC).", "RPBE single point, with a search for lower electronic states, in the DFT code, 3 runs (128 to 144 atoms): 19 to 29 s each on one H200.", "RPBE single point, with a search for lower electronic states, in the DFT code, 4 runs (128 to 145 atoms): 100 to 686 s each on 16 vCPUs (AMD EPYC).", "r²SCAN single point, with a search for lower electronic states, in the DFT code, 3 runs (144 to 145 atoms): 50 to 96 s each on one H100.", "PBEsol single point, with a search for lower electronic states, in the DFT code (144 atoms): 27 s on one H100.", "r²SCAN relaxation, 5 runs (144 to 145 atoms): 19 to 24 s each on one H200."]}